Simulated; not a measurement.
{"reaction": "SiCl(CH3)3 + Al(CH3)3 → Si(CH3)4 + Al(CH3)2Cl", "what": "Exchange of ligands in the gas: Cl on Si changes places with CH3 on the Al of Al(CH3)3.", "about": "One reaction of two uncharged molecules in the gas. The first is a precursor for atomic layer or chemical vapour deposition, a fragment of one or the product of its earlier exchanges, and the other a co-reactant, etchant, by-product or radical that it may meet. Such reactions run where doses overlap, and are only analogues of those on a surface. The reaction was listed by rule, so the same pair may react faster in another way, and its molecules may never have been made. Each is taken as a monomer, though some, such as BH3 and many of Al's, dimerise. Formulas show which atoms are joined, and no multiple bonds.", "method": {"program": "PySCF 2.15.1, in Gaussian basis sets with density fitting. Elements beyond Kr have scalar-relativistic core potentials, and lighter ones no relativity.", "search": "The learned potential OrbMol-v2 searched each molecule's shapes, conformers and spins. It sought the path from random guesses with the bonds half made, and by drawing the free molecules together, and followed each saddle down on both sides. Isomers of one complex are taken to interconvert freely.", "structures": "The lowest few forms of each molecule and the lowest path's saddles were relaxed in ωB97X-D3(BJ), in def2-TZVP with def2-SVP on C and H. So were that path's intermediates, and the reactants' complex and the deepest one where the potential binds them by over 34 kJ/mol, in one whole spin. That functional also gave the harmonic vibrations (by finite differences), the dipoles, the Mayer bond orders and the Hirshfeld charges, whose free atoms are spherical, spin-restricted Hartree–Fock ones.", "energies": "Single points on those structures in def2-TZVPD, with no counterpoise correction. ωB97M-V is the main method, and each molecule has the spin that is lowest in it. Open shells are unrestricted, and so is a singlet saddle, pair's complex or molecule with a partly filled d shell, where ωB97X-D3(BJ) finds that lower. Those states were tested for stability only in that functional, from which the others start. The d⁰ molecules of Cr, Ru and Os were tested too, unless a doubt says otherwise, but are taken as open shells only where all four functionals prefer that by 8 kJ/mol or more, since exact exchange favours it. Other singlet molecules are restricted and untested. r²SCAN has no exact exchange, and usually puts barriers too low. Spin–orbit coupling is left out, but for the levels of free O, OH and halogen atoms, which are from separate first-order PBE0 runs in our DFT code.", "CCSD(T)": "On restricted Hartree–Fock orbitals with a frozen core, in def2-TZVPP, plus MP2's change on going to def2-QZVPP. It isn't extrapolated to a complete basis. Transition metals' outer s and p shells, and the d shells of Ga to Br and In to I, are correlated in these valence bases with no counterpoise correction, which overbinds their saddles and complexes (by up to 26 kJ/mol, or 39%, in a few tests in MP2).", "thermal_terms": "Ideal gases at 1 bar, of rigid rotors with unscaled harmonic vibrations, each in one conformer. The entropy of modes under about 100 cm⁻¹ is damped by Grimme's formula. All the methods share these terms.", "rates": "Transition-state theory from the free reactants over each saddle, with Eckart's tunnelling. That is in series with their meeting, as hard spheres 5 Å across, and with the products' parting, by detailed balance with such a meeting (or for a single product, with its falling apart at kT/h). They're forward rates, in the limit of high pressure, with any complex in a steady state. An error of 10 kJ/mol changes one eightfold at 300 °C. The shared entropies' error can be tenfold too, and isn't in the spread."}, "known_errors": ["Against measurements on small molecules, ωB97M-V missed three of our five marks. Its reaction enthalpies are off by 7 kJ/mol on average (8%) in 27 cases with no transition metal, which passed, and by 20 (24%) in 14 with one, which missed. Its 16 rates of abstraction are off threefold on average, which passed. Its 12 other rates are off twentyfold, and their changes between like cases by 106%, which missed. The worst are its only two of transition metals: Ti(NMe2)4 with NH3 is ten million times too slow, for no known reason, and Fe(CO)4 with H2, which changes spin, 20,000 times too fast. Its 20 activation energies are off by 7 kJ/mol (42%), which missed. In that order CCSD(T), which lacks that Ti case, is off by 6%, 16%, elevenfold, eightfold and 21%. Four more cases have no calculated rate. Nearly all the rates are of silanes and germanes, and none is of Mo, W, Ru, Rh or Ir, nor of an exchange between centres, a silylation, an addition to an oxo or a transfer of O.", "In 47 random cases with a rate, most of them small, a separate search from other random starts gave one over ten times higher in 1 (2%), by 300,000 times, and over ten times lower in 2.", "DFT refines only the potential's lowest saddle for a stage, unless that fails. "], "molecules": {"SiCl(CH3)3": {"spin": "singlet", "reacting_bonds": ["Si–Cl 2.08 Å, order 1.09"], "charges_e": ["Si +0.39"], "dipole_D": 2.32, "symmetry_number": 3}, "Al(CH3)3": {"spin": "singlet", "reacting_bonds": ["Al–C 1.96 Å, order 1.05"], "dipole_D": 0.01, "symmetry_number": 6}, "Si(CH3)4": {"spin": "singlet", "reacting_bonds": ["Si–C 1.88 Å, order 1.12"], "charges_e": ["Si +0.39"], "dipole_D": 0.0, "symmetry_number": 12}, "Al(CH3)2Cl": {"spin": "singlet", "reacting_bonds": ["Al–Cl 2.11 Å, order 1.14"], "charges_e": ["Al +0.58"], "dipole_D": 2.18, "symmetry_number": 2}}, "reaction_enthalpy_at_298_K_kJ_mol": {"ωB97M-V": -59.6, "PW6B95-D3(BJ)": -59.9, "PBE0-D3(BJ)": -59.9, "r²SCAN-D4": -61.1, "CCSD(T)": -62.6, "range": "3.0 kJ/mol, 5% of their mean size", "signs": "agree"}, "of_which_zero_point_kJ_mol": 4.0, "reaction_entropy_at_298_K_J_mol_K": -11.4, "ωB97M-V_reaction_free_energy_at_1_bar_kJ_mol": {"100 °C": -55.7, "200 °C": -54.9, "300 °C": -54.2, "400 °C": -53.5}, "paths": [{"whole_spin": "singlet", "tries": 128, "path": "The lowest found. A lower one may exist.", "stages": [{"saddle_between": "the reactants' complex and the products' complex, by descents on the potential, whose saddle is like this one", "imaginary_mode_cm-1": "255i", "enthalpy_over_the_free_reactants_at_298_K_kJ_mol": {"ωB97M-V": 88.0, "PW6B95-D3(BJ)": 80.8, "PBE0-D3(BJ)": 84.2, "r²SCAN-D4": 84.8, "range": "7.2 kJ/mol, 9% of their mean size", "signs": "agree"}, "of_which_zero_point_kJ_mol": 9.5, "entropy_at_298_K_J_mol_K": -189.9, "parting": ["Si–Cl 2.44 Å, order 0.53", "Al–C 2.04 Å, order 0.73"], "forming": ["Si–C 2.53 Å, order 0.36", "Al–Cl 2.27 Å, order 0.63"], "charge_on_the_first_reactants_atoms_e": 0.12, "structure_Å": "C 0.00 0.00 0.00; H -0.18 1.05 -0.25; H 0.66 -0.43 -0.77; H 0.51 -0.03 0.98; Si -1.60 -0.96 0.12; C -1.32 -2.80 0.03; H -1.01 -3.16 1.03; H -2.21 -3.36 -0.28; H -0.52 -3.02 -0.68; C -2.25 -0.47 1.82; H -1.39 -0.54 2.51; H -3.04 -1.13 2.19; H -2.61 0.57 1.84; Cl -1.72 -0.73 -2.31; Al -3.46 0.56 -1.59; C -4.09 -0.91 -0.32; H -4.79 -1.25 -1.10; H -3.75 -1.86 0.11; H -4.68 -0.41 0.47; C -4.75 0.77 -3.04; H -4.39 1.50 -3.79; H -5.72 1.15 -2.67; H -4.95 -0.18 -3.57; C -2.74 2.20 -0.77; H -3.58 2.90 -0.61; H -2.22 2.10 0.19; H -2.05 2.69 -1.47"}], "lowest_complexes_found": [{"what": "the reactants' complex", "enthalpy_over_the_free_reactants_at_298_K_kJ_mol": {"ωB97M-V": -36.2, "PW6B95-D3(BJ)": -37.0, "PBE0-D3(BJ)": -37.0, "r²SCAN-D4": -35.6, "range": "1.4 kJ/mol, 4% of their mean size", "signs": "agree"}, "entropy_at_298_K_J_mol_K": -154.5, "parting": ["Si–Cl 2.12 Å, order 0.91", "Al–C 1.97 Å, order 1.03"], "forming": ["Si–C 3.94 Å, order 0.00", "Al–Cl 2.57 Å, order 0.30"], "charge_on_the_first_reactants_atoms_e": 0.25}]}], "rates": {"°C": [100, 200, 300, 400], "log10_rate_constant_cm3_per_molecule_and_s": {"ωB97M-V": [-28.6, -25.8, -24.0, -22.6], "PW6B95-D3(BJ)": [-27.6, -25.0, -23.3, -22.0], "PBE0-D3(BJ)": [-28.1, -25.4, -23.6, -22.3], "r²SCAN-D4": [-28.2, -25.5, -23.7, -22.4], "range": [1.0, 0.8, 0.7, 0.6]}, "ωB97M-V_log10_chance_per_collision": [-19.2, -16.4, -14.6, -13.3], "ωB97M-V_limited_at_300_°C_by": "a saddle", "ωB97M-V_tunnelling_factor_at_the_highest_saddle": [1.0, 1.0, 1.0, 1.0]}, "run_times": ["search over shapes, conformers and spins, with the learned potential OrbMol-v2, 4 runs (10 to 17 atoms): 26 to 30 s each on 4 vCPUs (AMD EPYC).", "ωB97X-D3(BJ) relaxations and vibrations, and single points in four functionals, in PySCF, 2 runs (14 to 17 atoms): 279 to 282 s each on 8 vCPUs (AMD EPYC, Intel Xeon).", "ωB97X-D3(BJ) relaxations and vibrations, and single points in four functionals, in PySCF, 2 runs (10 to 13 atoms): 141 to 320 s each on 4 vCPUs (AMD EPYC).", "search for a reaction's path, with the learned potential OrbMol-v2, 2 runs (27 atoms): 776 to 801 s each on 16 vCPUs (AMD EPYC).", "ωB97X-D3(BJ) saddle search and vibrations, and single points in four functionals, in PySCF (27 atoms): 2,382 s on 8 vCPUs (Intel Xeon).", "ωB97X-D3(BJ) relaxation of a complex, its vibrations, and single points in four functionals, in PySCF (27 atoms): 2,530 s on 8 vCPUs (Intel Xeon).", "CCSD(T) in a triple-zeta basis, and MP2 in that and a quadruple-zeta one, in PySCF, 2 runs (14 to 17 atoms): 504 to 1,135 s each on 16 vCPUs (AMD EPYC).", "CCSD(T) in a triple-zeta basis, and MP2 in that and a quadruple-zeta one, in PySCF, 2 runs (10 to 13 atoms): 167 to 398 s each on 8 vCPUs (AMD EPYC)."]}